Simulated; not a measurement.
{"series": "Adsorption of H2O on the H-ended close-packed faces of group IV, beyond DFT", "what_changes": "the crystal", "about": "These values are gathered from the members' own records, and the series may have further members that aren't given here. A pair of members is compared in the methods that have both. The methods disagree on it if two put it in opposite orders, each by more than any stated margin, and it's otherwise too close to tell if one is within that margin. Signs are counted likewise. A percentage is null where the mean size is within the margin. Agreement between methods doesn't show that they're right.", "quantities": [{"quantity": "adsorption energy, in eV", "methods_and_checks": ["Plane-wave PAW DFT, with one adsorbate in a periodic slab's cell. A learned potential proposed the poses, r²SCAN+rVV10 relaxed the best, and the other functionals took its lowest structure, which they relaxed again on metals and left as it was elsewhere, so another form may be lower in them. Each value is for the lowest structure found in which the adsorbate stays whole, counted from the clean slab and the free adsorbate, and is negative for binding. A member that reacted in every start, or in effect in its lowest structure, is missing. Reactions weren't searched for and no barrier was calculated, so a member with no remark on a lower product may be only metastable too. Members can also differ in their cell, as each one's coverage shows, and unlike surfaces in their slab's thickness and in how fully they're ended. The methods beyond DFT are single points on r²SCAN+rVV10's structures. The RPA takes the whole slab and PBEsol's orbitals, and rSE adds renormalised single excitations. A CCSD(T)-corrected value is RPA+rSE's on the slab, or failing that r²SCAN+rVV10's, plus CCSD(T)'s difference from it on a capped cluster."], "members": [{"member": "diamond(111), with one H on each top C atom", "note": "1.1 per nm²; no bond to the surface; in r²SCAN+rVV10 its class is unchecked against measurements; in CCSD(T) its class is unchecked against measurements", "CCSD(T)-corrected": -0.09, "RPA+rSE": -0.11, "RPA": -0.05, "r²SCAN+rVV10": -0.13, "rev-vdW-DF2": -0.1, "RPBE-D3": -0.13, "HSE06-D3": -0.11, "ωB97M-V": -0.12}, {"member": "4H-SiC(000-1), with one H on each top C atom", "note": "1.0 per nm²; no bond to the surface; in r²SCAN+rVV10 its class is unchecked against measurements; in CCSD(T) its class is unchecked against measurements", "CCSD(T)-corrected": -0.12, "RPA+rSE": -0.14, "RPA": -0.08, "r²SCAN+rVV10": -0.16, "rev-vdW-DF2": -0.13, "RPBE-D3": -0.17, "HSE06-D3": -0.16, "ωB97M-V": -0.15}, {"member": "4H-SiC(0001), with one H on each top Si atom", "note": "1.0 per nm²; no bond to the surface; in r²SCAN+rVV10 its class is unchecked against measurements; in CCSD(T) its class is unchecked against measurements", "CCSD(T)-corrected": -0.08, "RPA+rSE": -0.09, "RPA": -0.05, "r²SCAN+rVV10": -0.1, "rev-vdW-DF2": -0.09, "RPBE-D3": -0.11, "HSE06-D3": -0.12, "ωB97M-V": -0.1}, {"member": "Si(111), with one H on each top Si atom", "note": "0.9 per nm²; no bond to the surface; in r²SCAN+rVV10 its class is unchecked against measurements; in CCSD(T) its class is unchecked against measurements", "CCSD(T)-corrected": -0.09, "RPA+rSE": -0.11, "RPA": -0.05, "r²SCAN+rVV10": -0.11, "rev-vdW-DF2": -0.11, "RPBE-D3": -0.1, "HSE06-D3": -0.12, "ωB97M-V": -0.11}], "agreement": {"margin": 0.05, "all methods": {"on_each_member's_sign": {"agree": 1, "disagree": 0, "too_close_to_tell": 3}, "on_each_pair's_order": {"agree": 0, "disagree": 0, "too_close_to_tell": 6}}, "RPA+rSE against CCSD(T)-corrected": {"on_each_member's_sign": {"agree": 4, "disagree": 0}, "on_each_pair's_order": {"agree": 0, "disagree": 0, "too_close_to_tell": 6}, "mean_difference": -0.0175, "mean_absolute_difference_as_percent_of_the_mean_size": 18.4, "mean_absolute_difference_in_changes_between_members_as_percent_of_their_mean_size": null}, "RPA against CCSD(T)-corrected": {"on_each_member's_sign": {"agree": 1, "disagree": 0, "too_close_to_tell": 3}, "on_each_pair's_order": {"agree": 0, "disagree": 0, "too_close_to_tell": 6}, "mean_difference": 0.0375, "mean_absolute_difference_as_percent_of_the_mean_size": 39.5, "mean_absolute_difference_in_changes_between_members_as_percent_of_their_mean_size": null}, "r²SCAN+rVV10 against CCSD(T)-corrected": {"on_each_member's_sign": {"agree": 4, "disagree": 0}, "on_each_pair's_order": {"agree": 0, "disagree": 0, "too_close_to_tell": 6}, "mean_difference": -0.03, "mean_absolute_difference_as_percent_of_the_mean_size": 31.6, "mean_absolute_difference_in_changes_between_members_as_percent_of_their_mean_size": null}, "rev-vdW-DF2 against CCSD(T)-corrected": {"on_each_member's_sign": {"agree": 4, "disagree": 0}, "on_each_pair's_order": {"agree": 0, "disagree": 0, "too_close_to_tell": 6}, "mean_difference": -0.0125, "mean_absolute_difference_as_percent_of_the_mean_size": 13.2, "mean_absolute_difference_in_changes_between_members_as_percent_of_their_mean_size": null}, "RPBE-D3 against CCSD(T)-corrected": {"on_each_member's_sign": {"agree": 4, "disagree": 0}, "on_each_pair's_order": {"agree": 0, "disagree": 0, "too_close_to_tell": 6}, "mean_difference": -0.0325, "mean_absolute_difference_as_percent_of_the_mean_size": 34.2, "mean_absolute_difference_in_changes_between_members_as_percent_of_their_mean_size": null}, "HSE06-D3 against CCSD(T)-corrected": {"on_each_member's_sign": {"agree": 4, "disagree": 0}, "on_each_pair's_order": {"agree": 0, "disagree": 0, "too_close_to_tell": 6}, "mean_difference": -0.0325, "mean_absolute_difference_as_percent_of_the_mean_size": 34.2, "mean_absolute_difference_in_changes_between_members_as_percent_of_their_mean_size": null}, "ωB97M-V against CCSD(T)-corrected": {"on_each_member's_sign": {"agree": 4, "disagree": 0}, "on_each_pair's_order": {"agree": 0, "disagree": 0, "too_close_to_tell": 6}, "mean_difference": -0.025, "mean_absolute_difference_as_percent_of_the_mean_size": 26.3, "mean_absolute_difference_in_changes_between_members_as_percent_of_their_mean_size": null}}}]}